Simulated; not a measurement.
{"material": "Amm2 BaTiO₃(010) on Fd-3m Gd₂Ti₂O₇(110)", "family": "junctions of semiconductors and insulators", "design": {"substrate": "Gd2Ti2O7", "film": "BaTiO3 Amm2", "fit": 1}, "method": "One abrupt interface between two stoichiometric slabs in vacuum, at 0 K, with the film strained to the substrate. Indices are on the axes of each space group's standard setting. Each crystal was relaxed beforehand in r²SCAN+rVV10 in VASP. The learned potential PET-MAD ranked its faces and endings, and with D3 chose the arrangement, and but for magnetic metals and some other magnets set the film's thinning and inner displacements and each slab's far face, which DFT holds as they are. r²SCAN+rVV10 in our DFT code (PAW, 480 eV, dipole correction) relaxed up to 6 Å on each side of the interface, and the same atoms of each slab alone, for up to three pairs of endings. The values are those of the pair with the highest work of separation less the cost of its two cuts, which is the potential's less what the bare slabs gain in DFT. Band edges are those of the unstrained bulk crystals in HSE06, plus any spin–orbit shift from r²SCAN in VASP, lined up by the atoms' potentials in each slab's middle, and followed to the interface along any field there.", "check_against_measurements": {"summary": "The valence offsets were compared with published measurements on 103 pairs, whatever face was measured, and the conduction offsets on 40, many of them derived from measured gaps. They were 0.91 and 0.93 eV off (root mean square). Half of the valence offsets were within 0.38 eV, but 19 missed by over 1 eV, and the worst by 3.9 eV. Sorted afterwards, those with a face that is said to be made neutral by a partly filled plane, or with a warning of a field, did no better than predicting no change, and those with a gap of over 6 eV were about 1.2 eV off. The work and the dipole are unchecked. About a fifth of the library was added after this comparison: most of its magnets, ordered alloys and semimetals, every crystal of over 24 atoms, and those with Pr, Nd or a noble gas.", "properties": {"valence offset": {"bar": "missed, with a mean error in a change of 0.92 eV, against a bar of 0.35 and 1.76 for predicting no change", "least_change_taken_as_resolved": "0.95 eV"}, "conduction offset": {"bar": "missed, with a mean error in a change of 0.70 eV, against a bar of 0.35 and 1.42 for predicting no change", "least_change_taken_as_resolved": "0.95 eV"}}}, "known_limit": "Where our DFT code holds a lanthanide's 4f shell in the core, it uses pslibrary's PAW files with an added f projector. That projector was set by agreement with VASP, so a repeat in VASP isn't wholly independent.", "warnings": ["The 4f electrons of Gd are held in the core, as for a trivalent atom, by pslibrary's PAW files with an added f projector that was set by agreement with VASP.", "Nothing tests how far the two crystals would react in time, or whether this interface could be grown. Other faces, endings or oxygen contents can give very different values."], "caution": "Some of these results are doubtful; see the notes after them.", "substrate": {"formula": "Gd2Ti2O7", "space_group": "Fd-3m", "lattice_lengths_A": [10.132, 10.132, 10.132], "face": "(110)", "cells_in_the_ending": 1, "outer_planes_before_relaxing": "O₂, GdTi at 0.3 Å, O₂ at 0.7 Å, Gd₂Ti₂O₆ at 2.1 Å (the cut goes through a plane of O₄, and leaves it partly filled, with O₂)", "on_the_relaxed_bare_face": "each element's outermost atom lies at a depth of 0.0 Å for O, 0.3 Å for Gd and 0.4 Å for Ti", "hse06_gap_eV": 4.49, "r2scan_rvv10_gap_without_spin_orbit_coupling_eV": 3.29, "spin_orbit_coupling_included": true, "bare_ionisation_energy_eV": 6.95, "bare_electron_affinity_eV": 2.46}, "film": {"formula": "BaTiO3", "space_group": "Amm2", "lattice_lengths_A": [3.972, 5.668, 5.683], "face": "(010)", "cells_in_the_ending": 1, "outer_planes_before_relaxing": "O, BaTiO at 1.4 Å, O₂ at 2.8 Å (the cut goes through a plane of O₂, and leaves it partly filled, with O)", "on_the_relaxed_bare_face": "each element's outermost atom lies at a depth of 0.0 Å for O, 1.0 Å for Ba and 1.2 Å for Ti", "note": "The lattice lengths are the unstrained crystal's, and the bare levels the strained film's.", "hse06_gap_eV": 3.52, "r2scan_rvv10_gap_without_spin_orbit_coupling_eV": 2.44, "spin_orbit_coupling_included": true, "bare_ionisation_energy_eV": 6.94, "bare_electron_affinity_eV": 3.42}, "fit": "3 cells of BaTiO₃(010) on 1 of Gd₂Ti₂O₇(110), with [10-1] along [1-10], in 72.6 Å² and 237 atoms; the film is strained by +4.2% and +2.9% in the plane and −1.1% along its normal", "values": {"valence_offset_eV": 0.2, "conduction_offset_eV": -0.78, "work_of_separation_J_per_m2": 1.32, "shortest_distance_across_A": 1.79, "interface_dipole_eV": 0.19, "alignment": "straddling (type I), with the lower conduction edge in BaTiO₃ and the higher valence edge in BaTiO₃"}, "standard_errors": {}, "definitions": {"valence_offset_eV": "The film's valence edge less the substrate's.", "conduction_offset_eV": "The film's conduction edge less the substrate's.", "work_of_separation_J_per_m2": "The energy to part the interface into two relaxed slabs, with the film still strained.", "shortest_distance_across_A": "The shortest distance between an atom of the substrate and one of the film.", "interface_dipole_eV": "How far joining raises the film's levels against the substrate's, from where a common vacuum level puts them."}, "search": ["the learned potential PET-MAD, with D3's dispersion, relaxed 32 placings, and has a work of separation of 1.40 J/m² for this one", "Gd₂Ti₂O₇ ends, before relaxing and in one cell of its face, in O₂, GdTi at 0.3 Å, O₂ at 0.7 Å, Gd₂Ti₂O₆ at 2.1 Å (the cut goes through a plane of O₄, and leaves it partly filled, with O₂)", "BaTiO₃ ends, before relaxing and in one cell of its face, in O, BaTiO at 1.4 Å, O₂ at 2.8 Å (the cut goes through a plane of O₂, and leaves it partly filled, with O)", "the potential has no spin, and was given Y in place of Gd"], "other_endings": [], "bonding": "shortest distance across 1.79 Å (Ti–O, the film's atom first); contacts within 1.17 times their covalent radii and 0.7 Å of both atoms' shortest: Ti–O 1.4 per nm² at 1.79 Å, O–Ti 1.4 per nm² at 1.82 Å, O–Gd 4.1 per nm² at 2.34–2.43 Å, Ba–O 2.8 per nm² at 2.47–2.83 Å", "structure": {"cell_A": [[7.165, 0.0, 0.0], [0.0, 10.132, 0.0], [0.0, 0.0, 56.0]], "symbols": "O O Gd Ti O O Gd Gd Ti Ti O O O O O O O O O O Gd Gd Ti Ti O O O O Gd Gd Ti Ti O O O O O O O O O O Gd Gd Ti Ti O O O O Gd Gd Ti Ti O O O O O O O O O O Gd Gd Ti Ti O O O O Gd Gd Ti Ti O O O O O O O O O O Gd Gd Ti Ti O O O O Gd Gd Ti Ti O O O O O O O O O O Gd Gd Ti Ti O O O O Gd Gd Ti Ti O O O O O O O O Gd Ti O O O Ba Ti O O O Ba Ti O O O Ba Ti O O O Ba Ti O O O Ba Ti O O O Ba Ti O O O Ba Ti O O O Ba Ti O O O Ba Ti O O O Ba Ti O O O Ba Ti O O O Ba Ti O O O Ba Ti O O O Ba Ti O O O Ba Ti O O O Ba Ti O O O Ba Ti O O O Ba Ti O O O Ba Ti O O O Ba Ti O O O Ba Ti O O", "substrate_atoms": 132, "positions_from_the_learned_potential_A": [[2.02, 7.67, 7.14], [5.14, 7.67, 7.14], [7.16, 9.12, 7.47], [3.58, 8.65, 7.49], [5.0, 0.04, 7.68], [2.17, 0.04, 7.68], [5.36, 6.44, 9.12], [1.81, 6.44, 9.12], [5.28, 1.11, 9.17], [1.88, 1.1, 9.17], [7.16, 7.86, 9.15], [3.58, 5.24, 9.09], [3.58, 1.97, 9.08], [0.0, 0.84, 8.81], [3.58, 8.11, 9.21], [7.16, 4.92, 9.02], [5.14, 10.13, 10.61], [5.71, 2.63, 10.39], [1.45, 2.63, 10.4], [2.02, 10.12, 10.61], [3.58, 3.73, 10.59], [0.0, 8.75, 11.1], [3.58, 8.81, 11.06], [0.0, 3.93, 10.57], [2.13, 7.63, 11.25], [1.45, 5.11, 11.21], [5.72, 5.11, 11.21], [5.04, 7.63, 11.25], [1.73, 1.42, 12.67], [5.43, 1.41, 12.67], [1.81, 6.25, 12.68], [5.38, 6.26, 12.68], [3.58, 2.61, 12.59], [7.16, 0.07, 12.72], [7.16, 7.16, 12.7], [3.58, 5.59, 12.72], [7.16, 3.01, 12.66], [3.58, 9.74, 12.66], [1.46, 5.07, 14.12], [2.12, 7.6, 14.12], [5.04, 7.6, 14.12], [5.7, 5.07, 14.12], [0.0, 8.87, 14.45], [3.58, 3.8, 14.45], [0.0, 3.8, 14.45], [3.58, 8.87, 14.45], [5.7, 2.53, 14.78], [5.04, 0.0, 14.78], [2.12, 0.0, 14.78], [1.46, 2.53, 14.78], [5.37, 6.33, 16.24], [1.79, 6.33, 16.24], [5.37, 1.27, 16.24], [1.79, 1.27, 16.24], [0.0, 7.6, 16.24], [3.58, 5.07, 16.24], [3.58, 2.07, 16.24], [0.0, 0.47, 16.24], [3.58, 8.07, 16.24], [0.0, 4.6, 16.24], [5.04, 0.0, 17.7], [5.7, 2.53, 17.7], [1.46, 2.53, 17.7], [2.12, 0.0, 17.7], [3.58, 3.8, 18.03], [0.0, 8.87, 18.03], [3.58, 8.87, 18.03], [0.0, 3.8, 18.03], [2.12, 7.6, 18.36], [1.46, 5.07, 18.36], [5.7, 5.07, 18.36], [5.04, 7.6, 18.36], [1.79, 1.27, 19.82], [5.37, 1.27, 19.82], [1.79, 6.33, 19.82], [5.37, 6.33, 19.82], [3.58, 2.53, 19.82], [0.0, 0.0, 19.82], [0.0, 7.13, 19.82], [3.58, 5.53, 19.82], [0.0, 3.0, 19.82], [3.58, 9.66, 19.82], [1.46, 5.07, 21.28], [2.12, 7.6, 21.28], [5.04, 7.6, 21.28], [5.7, 5.07, 21.28], [0.0, 8.87, 21.61], [3.58, 3.8, 21.61], [0.0, 3.8, 21.61], [3.58, 8.87, 21.61], [5.7, 2.53, 21.94], [5.04, 0.0, 21.94], [2.12, 0.0, 21.94], [1.46, 2.53, 21.94], [5.36, 6.41, 23.28], [1.86, 6.46, 23.36], [5.37, 1.21, 23.39], [1.78, 1.23, 23.34], [7.16, 7.65, 23.43], [3.61, 5.1, 23.37], [3.58, 2.07, 23.36], [7.16, 0.47, 23.39], [3.6, 8.08, 23.39], [7.12, 4.64, 23.39], [4.97, 0.06, 24.88], [5.73, 2.6, 24.74], [1.48, 2.55, 24.78], [2.12, 0.06, 24.89], [3.67, 3.66, 25.05], [7.12, 8.9, 25.36], [3.55, 9.02, 25.4], [0.01, 3.68, 25.02], [2.1, 7.68, 25.51], [1.53, 5.07, 25.34], [5.74, 5.04, 25.56], [5.04, 7.71, 25.61], [1.78, 1.3, 26.87], [5.22, 1.07, 27.48], [1.72, 6.21, 26.69], [5.47, 6.32, 26.78], [3.5, 2.68, 26.91], [7.11, 0.14, 26.99], [0.03, 7.11, 26.92], [3.58, 5.8, 26.93], [0.16, 2.98, 26.93], [3.47, 9.77, 27.12], [1.35, 5.11, 28.2], [5.72, 5.44, 28.52], [3.52, 4.27, 28.6], [6.89, 3.95, 28.4], [5.34, 2.91, 28.72], [2.52, 1.75, 29.34], [3.03, 6.78, 48.86], [0.7, 5.98, 47.83], [4.1, 6.18, 47.63], [3.09, 4.12, 47.68], [3.1, 6.72, 46.21], [5.56, 4.96, 46.43], [3.07, 4.31, 44.9], [6.61, 4.44, 44.97], [0.62, 5.85, 44.97], [5.5, 5.02, 43.55], [3.11, 6.71, 43.53], [0.66, 6.02, 42.14], [4.21, 6.14, 42.14], [3.02, 4.16, 42.14], [3.11, 6.71, 40.75], [5.5, 5.02, 40.72], [3.05, 4.33, 39.33], [6.6, 4.45, 39.34], [0.63, 5.85, 39.33], [5.5, 5.02, 37.95], [3.11, 6.71, 37.92], [0.66, 6.02, 36.53], [4.21, 6.14, 36.53], [3.02, 4.16, 36.53], [3.11, 6.73, 35.17], [5.5, 5.06, 35.04], [3.11, 4.31, 33.71], [6.77, 4.46, 33.67], [0.71, 5.9, 33.68], [5.56, 5.07, 32.17], [3.22, 6.82, 32.39], [0.89, 5.98, 30.82], [4.43, 6.31, 31.12], [3.03, 3.96, 30.86], [3.37, 6.43, 29.72], [5.42, 0.02, 48.86], [3.09, 9.36, 47.83], [6.49, 9.56, 47.63], [5.48, 7.49, 47.68], [5.49, 10.1, 46.21], [0.79, 8.34, 46.43], [5.46, 7.69, 44.9], [1.83, 7.81, 44.97], [3.01, 9.23, 44.97], [0.72, 8.4, 43.55], [5.5, 10.09, 43.53], [3.05, 9.4, 42.14], [6.6, 9.51, 42.14], [5.41, 7.54, 42.14], [5.5, 10.09, 40.75], [0.73, 8.4, 40.72], [5.44, 7.71, 39.33], [1.82, 7.83, 39.34], [3.02, 9.23, 39.33], [0.72, 8.4, 37.95], [5.5, 10.09, 37.92], [3.05, 9.4, 36.53], [6.6, 9.51, 36.53], [5.41, 7.54, 36.53], [5.46, 10.09, 35.18], [0.72, 8.44, 35.05], [5.5, 7.71, 33.81], [1.87, 7.86, 33.67], [3.06, 9.26, 33.76], [0.86, 8.38, 32.23], [5.4, 10.1, 32.37], [3.04, 9.45, 30.52], [6.41, 9.55, 30.97], [5.64, 7.69, 30.96], [5.43, 0.07, 29.61], [0.64, 3.4, 48.86], [5.48, 2.61, 47.83], [1.71, 2.8, 47.63], [0.7, 0.74, 47.68], [0.72, 3.35, 46.21], [3.18, 1.58, 46.43], [0.69, 0.94, 44.9], [4.22, 1.06, 44.97], [5.39, 2.47, 44.97], [3.11, 1.64, 43.55], [0.73, 3.33, 43.53], [5.44, 2.64, 42.14], [1.82, 2.76, 42.14], [0.63, 0.78, 42.14], [0.72, 3.33, 40.75], [3.11, 1.64, 40.72], [0.66, 0.96, 39.33], [4.21, 1.07, 39.34], [5.41, 2.47, 39.33], [3.11, 1.64, 37.95], [0.73, 3.33, 37.92], [5.44, 2.64, 36.53], [1.82, 2.76, 36.53], [0.63, 0.78, 36.53], [0.69, 3.41, 35.21], [3.0, 1.64, 35.1], [0.63, 0.96, 33.75], [4.1, 0.98, 33.75], [5.27, 2.4, 33.8], [3.03, 1.54, 32.27], [0.64, 3.35, 32.54], [5.46, 2.51, 31.16], [1.87, 2.48, 30.83], [0.61, 0.68, 31.02], [0.44, 3.43, 29.98]], "relaxed_positions_A": [[2.02, 7.67, 7.14], [5.14, 7.67, 7.14], [7.16, 9.12, 7.47], [3.58, 8.65, 7.49], [5.0, 0.04, 7.68], [2.17, 0.04, 7.68], [5.36, 6.44, 9.12], [1.81, 6.44, 9.12], [5.28, 1.11, 9.17], [1.88, 1.1, 9.17], [7.16, 7.86, 9.15], [3.58, 5.24, 9.09], [3.58, 1.97, 9.08], [0.0, 0.84, 8.81], [3.58, 8.11, 9.21], [7.16, 4.92, 9.02], [5.14, 10.13, 10.61], [5.71, 2.63, 10.39], [1.45, 2.63, 10.4], [2.02, 10.12, 10.61], [3.58, 3.73, 10.59], [0.0, 8.75, 11.1], [3.58, 8.81, 11.06], [0.0, 3.93, 10.57], [2.13, 7.63, 11.25], [1.45, 5.11, 11.21], [5.72, 5.11, 11.21], [5.04, 7.63, 11.25], [1.73, 1.42, 12.67], [5.43, 1.41, 12.67], [1.81, 6.25, 12.68], [5.38, 6.26, 12.68], [3.58, 2.61, 12.59], [7.16, 0.07, 12.72], [7.16, 7.16, 12.7], [3.58, 5.59, 12.72], [7.16, 3.01, 12.66], [3.58, 9.74, 12.66], [1.46, 5.07, 14.12], [2.12, 7.6, 14.12], [5.04, 7.6, 14.12], [5.7, 5.07, 14.12], [0.0, 8.87, 14.45], [3.58, 3.8, 14.45], [0.0, 3.8, 14.45], [3.58, 8.87, 14.45], [5.7, 2.53, 14.78], [5.04, 0.0, 14.78], [2.12, 0.0, 14.78], [1.46, 2.53, 14.78], [5.37, 6.33, 16.24], [1.79, 6.33, 16.24], [5.37, 1.27, 16.24], [1.79, 1.27, 16.24], [0.0, 7.6, 16.24], [3.58, 5.07, 16.24], [3.58, 2.07, 16.24], [0.0, 0.47, 16.24], [3.58, 8.07, 16.24], [0.0, 4.6, 16.24], [5.04, 0.0, 17.7], [5.7, 2.53, 17.7], [1.46, 2.53, 17.7], [2.12, 0.0, 17.7], [3.58, 3.8, 18.03], [0.0, 8.87, 18.03], [3.58, 8.87, 18.03], [0.0, 3.8, 18.03], [2.12, 7.6, 18.36], [1.46, 5.07, 18.36], [5.7, 5.07, 18.36], [5.04, 7.6, 18.36], [1.79, 1.27, 19.82], [5.37, 1.27, 19.82], [1.79, 6.33, 19.82], [5.37, 6.33, 19.82], [3.58, 2.53, 19.82], [0.0, 0.0, 19.82], [0.0, 7.13, 19.82], [3.58, 5.53, 19.82], [0.0, 3.0, 19.82], [3.58, 9.66, 19.82], [1.46, 5.07, 21.28], [2.12, 7.6, 21.28], [5.04, 7.6, 21.28], [5.7, 5.07, 21.28], [0.0, 8.87, 21.61], [3.58, 3.8, 21.61], [0.0, 3.8, 21.61], [3.58, 8.87, 21.61], [5.7, 2.53, 21.94], [5.04, 0.0, 21.94], [2.12, 0.0, 21.94], [1.46, 2.53, 21.94], [5.35, 6.43, 23.33], [1.85, 6.45, 23.38], [5.37, 1.21, 23.4], [1.79, 1.23, 23.35], [7.16, 7.66, 23.46], [3.6, 5.1, 23.39], [3.58, 2.05, 23.38], [7.17, 0.48, 23.39], [3.59, 8.1, 23.39], [7.15, 4.61, 23.39], [4.98, 0.04, 24.88], [5.76, 2.59, 24.73], [1.48, 2.54, 24.81], [2.11, 0.06, 24.9], [3.68, 3.66, 25.1], [7.11, 8.92, 25.37], [3.54, 9.01, 25.41], [0.02, 3.69, 25.05], [2.11, 7.67, 25.53], [1.51, 5.06, 25.39], [5.73, 5.04, 25.55], [5.03, 7.69, 25.59], [1.79, 1.29, 26.92], [5.21, 1.03, 27.61], [1.72, 6.22, 26.73], [5.45, 6.31, 26.79], [3.54, 2.66, 26.98], [7.11, 0.12, 27.08], [0.01, 7.1, 26.91], [3.58, 5.77, 26.94], [0.15, 3.01, 26.95], [3.46, 9.73, 27.13], [1.35, 5.13, 28.24], [5.71, 5.42, 28.52], [3.53, 4.26, 28.68], [6.89, 3.95, 28.45], [5.38, 2.9, 28.81], [2.54, 1.76, 29.4], [3.01, 6.79, 48.93], [0.69, 6.0, 47.9], [4.08, 6.2, 47.7], [3.07, 4.13, 47.75], [3.09, 6.74, 46.28], [5.55, 4.98, 46.5], [3.06, 4.33, 44.97], [6.59, 4.45, 45.04], [0.6, 5.87, 45.04], [5.48, 5.04, 43.62], [3.1, 6.73, 43.6], [0.65, 6.04, 42.21], [4.19, 6.15, 42.21], [3.0, 4.18, 42.21], [3.1, 6.73, 40.82], [5.49, 5.04, 40.79], [3.03, 4.35, 39.4], [6.58, 4.47, 39.41], [0.62, 5.87, 39.41], [5.48, 5.04, 38.02], [3.1, 6.73, 37.99], [0.65, 6.04, 36.6], [4.19, 6.15, 36.6], [3.0, 4.18, 36.6], [3.09, 6.75, 35.24], [5.49, 5.08, 35.11], [3.1, 4.32, 33.78], [6.76, 4.46, 33.75], [0.7, 5.92, 33.75], [5.55, 5.07, 32.25], [3.2, 6.83, 32.46], [0.91, 5.97, 30.91], [4.42, 6.31, 31.21], [3.03, 3.97, 30.95], [3.38, 6.42, 29.79], [5.4, 0.04, 48.93], [3.08, 9.38, 47.9], [6.47, 9.58, 47.7], [5.46, 7.51, 47.75], [5.48, 10.12, 46.28], [0.77, 8.35, 46.5], [5.45, 7.71, 44.97], [1.82, 7.83, 45.04], [2.99, 9.25, 45.04], [0.71, 8.42, 43.62], [5.49, 10.1, 43.6], [3.03, 9.42, 42.21], [6.58, 9.53, 42.21], [5.39, 7.56, 42.21], [5.48, 10.1, 40.82], [0.71, 8.42, 40.79], [5.42, 7.73, 39.4], [1.81, 7.84, 39.41], [3.0, 9.24, 39.41], [0.71, 8.42, 38.02], [5.49, 10.1, 37.99], [3.03, 9.42, 36.6], [6.58, 9.53, 36.6], [5.39, 7.56, 36.6], [5.44, 10.11, 35.25], [0.7, 8.46, 35.12], [5.48, 7.72, 33.9], [1.85, 7.86, 33.75], [3.04, 9.27, 33.82], [0.84, 8.4, 32.29], [5.42, 10.11, 32.46], [3.04, 9.44, 30.68], [6.44, 9.54, 31.08], [5.63, 7.69, 31.07], [5.43, 0.04, 29.72], [0.63, 3.42, 48.93], [5.47, 2.62, 47.9], [1.69, 2.82, 47.7], [0.69, 0.76, 47.75], [0.7, 3.36, 46.28], [3.16, 1.6, 46.5], [0.67, 0.95, 44.97], [4.21, 1.08, 45.04], [5.38, 2.49, 45.04], [3.1, 1.66, 43.62], [0.71, 3.35, 43.6], [5.42, 2.66, 42.21], [1.81, 2.78, 42.21], [0.62, 0.8, 42.21], [0.71, 3.35, 40.82], [3.1, 1.66, 40.79], [0.65, 0.97, 39.4], [4.19, 1.09, 39.41], [5.39, 2.49, 39.41], [3.1, 1.66, 38.02], [0.71, 3.35, 37.99], [5.42, 2.66, 36.6], [1.81, 2.78, 36.6], [0.62, 0.8, 36.6], [0.68, 3.43, 35.27], [2.98, 1.66, 35.17], [0.62, 0.98, 33.83], [4.1, 1.0, 33.84], [5.26, 2.42, 33.88], [3.04, 1.55, 32.35], [0.63, 3.38, 32.61], [5.48, 2.51, 31.25], [1.87, 2.48, 30.9], [0.61, 0.72, 31.1], [0.46, 3.45, 30.04]], "largest_force_eV_per_A": 0.076}, "notes_on_the_results": {"warnings": ["Gd₂Ti₂O₇'s bare levels, and so the dipole, are those of its partly filled plane, and may be far from a real surface's. So may the line-up, where the crystals hardly bond.", "In the slab of BaTiO₃, the elements' potentials have shifted from the bulk's by amounts that differ by 0.62 eV, and their mean places its edges.", "BaTiO₃'s bare levels, and so the dipole, are those of its partly filled plane, and may be far from a real surface's. So may the line-up, where the crystals hardly bond.", "The joined cell has rearranged, moving an atom of O in Gd₂Ti₂O₇ by 1.4 Å, and another search could end elsewhere.", "The crystals have begun to react or mix, and the values include that. These atoms have lost at least half of their shortest bonds to their own crystal, and are bonded to the other: 1 O of Gd₂Ti₂O₇ (from Ti to Ti)."]}, "run_times": ["structure search with the learned potential PET-MAD and D3 (237 atoms): 838 s on 16 vCPUs (AMD EPYC).", "r²SCAN+rVV10 potentials and edges of a bulk crystal in our DFT code (22 atoms): 9 s on 16 vCPUs (AMD EPYC).", "HSE06 band edges of a bulk crystal in our DFT code (22 atoms): 91 s on 60 vCPUs (AMD EPYC).", "r²SCAN+rVV10 potentials and edges of a bulk crystal in our DFT code (5 atoms): 17 s on 16 vCPUs (Intel Xeon).", "HSE06 band edges of a bulk crystal in our DFT code (5 atoms): 19 s on 16 vCPUs (Intel Xeon).", "r²SCAN+rVV10 relaxation of a slab in our DFT code, 3 runs (132 to 237 atoms): 854 to 4,098 s each on 16 vCPUs (Intel Xeon).", "r²SCAN+rVV10 single point of a slab in our DFT code, 2 runs (132 to 237 atoms): 258 to 2,386 s each on 16 vCPUs (AMD EPYC, Intel Xeon).", "r²SCAN+rVV10 relaxation of a slab in our DFT code (105 atoms): 103 s on 16 vCPUs (Intel Xeon).", "r²SCAN+rVV10 single point of a slab in our DFT code (105 atoms): 68 s on 16 vCPUs (Intel Xeon)."]}